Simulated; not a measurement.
{"material": "P-4m2 Ga₂AsP(100) [zincblende (110)] on R-3m RbNdS₂(10-11)", "family": "junctions of semiconductors and insulators", "design": {"substrate": "RbNdS2", "film": "Ga2AsP", "fit": 1}, "method": "One abrupt interface between two stoichiometric slabs in vacuum, at 0 K, with the film strained to the substrate. Indices are on the axes of each space group's standard setting. Each crystal was relaxed beforehand in r²SCAN+rVV10 in VASP. The learned potential PET-MAD ranked its faces and endings, and with D3 chose the arrangement, and but for magnetic metals and some other magnets set the film's thinning and inner displacements and each slab's far face, which DFT holds as they are. r²SCAN+rVV10 in our DFT code (PAW, 480 eV, dipole correction) relaxed up to 6 Å on each side of the interface, and the same atoms of each slab alone, for up to three pairs of endings. The values are those of the pair with the highest work of separation less the cost of its two cuts, which is the potential's less what the bare slabs gain in DFT. Band edges are those of the unstrained bulk crystals in HSE06, plus any spin–orbit shift from r²SCAN in VASP, lined up by the atoms' potentials in each slab's middle, and followed to the interface along any field there.", "check_against_measurements": {"summary": "The valence offsets were compared with published measurements on 103 pairs, whatever face was measured, and the conduction offsets on 40, many of them derived from measured gaps. They were 0.91 and 0.93 eV off (root mean square). Half of the valence offsets were within 0.38 eV, but 19 missed by over 1 eV, and the worst by 3.9 eV. Sorted afterwards, those with a face that is said to be made neutral by a partly filled plane, or with a warning of a field, did no better than predicting no change, and those with a gap of over 6 eV were about 1.2 eV off. The work and the dipole are unchecked. About a fifth of the library was added after this comparison: most of its magnets, ordered alloys and semimetals, every crystal of over 24 atoms, and those with Pr, Nd or a noble gas.", "properties": {"valence offset": {"bar": "missed, with a mean error in a change of 0.92 eV, against a bar of 0.35 and 1.76 for predicting no change", "least_change_taken_as_resolved": "0.95 eV"}, "conduction offset": {"bar": "missed, with a mean error in a change of 0.70 eV, against a bar of 0.35 and 1.42 for predicting no change", "least_change_taken_as_resolved": "0.95 eV"}}}, "warnings": ["Under this face, Ga₂AsP's ordered cell has planes with unlike shares of As and P, where a random alloy's are alike. So its bare levels and the values belong to this ordering and ending, and needn't be the alloy's.", "The 4f electrons of Nd are held in the core, as for a trivalent atom, by pslibrary's PAW files with an added f projector that was set by agreement with VASP.", "In real RbNdS₂, 4f levels can lie inside this gap, which may then be narrower, and neither code has them.", "Ga₂AsP is a small ordered cell, which stands for a crystal whose mixed atoms are usually disordered. Its gap and band edges may differ from a random one's by a few tenths of an eV.", "Nothing tests how far the two crystals would react in time, or whether this interface could be grown. Other faces, endings or oxygen contents can give very different values."], "caution": "Some of these results are doubtful; see the notes after them.", "substrate": {"formula": "RbNdS2", "space_group": "R-3m", "lattice_lengths_A": [4.196, 4.196, 22.913], "face": "(10-11)", "cells_in_the_ending": 2, "outer_planes_before_relaxing": "Rb, S₂ at 0.8 Å, Nd₂ at 1.8 Å, S₂ at 2.8 Å", "on_the_relaxed_bare_face": "each element's outermost atom lies at a depth of 0.0 Å for Rb, 0.9 Å for S and 2.0 Å for Nd", "hse06_gap_eV": 3.08, "r2scan_rvv10_gap_without_spin_orbit_coupling_eV": 2.53, "spin_orbit_coupling_included": true, "bare_ionisation_energy_eV": 4.93, "bare_electron_affinity_eV": 1.85}, "film": {"formula": "Ga2AsP", "space_group": "P-4m2", "lattice_lengths_A": [3.912, 3.912, 5.561], "face": "(100)", "cells_in_the_ending": 1, "outer_planes_before_relaxing": "GaP, GaAs at 2.0 Å", "on_the_relaxed_bare_face": "each element's outermost atom lies at a depth of 0.0 Å for P, 0.5 Å for Ga and 2.1 Å for As", "note": "The lattice lengths are the unstrained crystal's, and the bare levels the strained film's.", "hse06_gap_eV": 1.76, "r2scan_rvv10_gap_without_spin_orbit_coupling_eV": 1.45, "spin_orbit_coupling_included": true, "bare_ionisation_energy_eV": 5.37, "bare_electron_affinity_eV": 3.61}, "fit": "6 cells of Ga₂AsP(100) on 4 of RbNdS₂(10-11), with [010] along [01-1-1], in 129.8 Å² and 240 atoms; the film is strained by +2.6% and −3.1% in the plane and +0.8% along its normal", "values": {"valence_offset_eV": 1.64, "conduction_offset_eV": 0.33, "work_of_separation_J_per_m2": 0.44, "shortest_distance_across_A": 2.36, "interface_dipole_eV": 2.09, "alignment": "staggered (type II), with the lower conduction edge in RbNdS₂ and the higher valence edge in Ga₂AsP"}, "standard_errors": {}, "definitions": {"valence_offset_eV": "The film's valence edge less the substrate's.", "conduction_offset_eV": "The film's conduction edge less the substrate's.", "work_of_separation_J_per_m2": "The energy to part the interface into two relaxed slabs, with the film still strained.", "shortest_distance_across_A": "The shortest distance between an atom of the substrate and one of the film.", "interface_dipole_eV": "How far joining raises the film's levels against the substrate's, from where a common vacuum level puts them."}, "search": ["the learned potential PET-MAD, with D3's dispersion, relaxed 32 placings of 2 pairs of endings, and has a work of separation of 0.45 J/m² for this one", "RbNdS₂(10-11) is made neutral by a partly filled outer plane, and ends, before relaxing and in 2 cells of its face, in Rb, S₂ at 0.8 Å, Nd₂ at 1.8 Å, S₂ at 2.8 Å", "Ga₂AsP ends, before relaxing and in one cell of its face, in GaP, GaAs at 2.0 Å", "Ga₂AsP's indices are on its ordered cell's axes, and its (100) is the (110) face of its parent zincblende", "the potential has no spin, and was given La in place of Nd"], "other_endings": ["in the same DFT with Ga₂AsP ending in GaAs, GaP at 2.0 Å, which ranks 0.26 J/m² behind: valence offset +0.22 eV, conduction offset −1.10 eV, dipole +0.67 eV and work of separation 0.19 J/m², with a bare ionisation energy of 5.38 eV for Ga₂AsP and As–Rb nearest across (its joined cell's furthest atom, of Ga, moved 0.67 Å)"], "bonding": "shortest distance across 2.36 Å (Ga–S, the film's atom first); contacts within 1.17 times their covalent radii and 0.7 Å of both atoms' shortest: Ga–S 2.3 per nm² at 2.36–2.42 Å, P–Rb 3.9 per nm² at 3.16–3.69 Å, P–Nd 1.5 per nm² at 3.18–3.29 Å, Ga–Rb 1.5 per nm² at 3.20–3.21 Å, As–Rb 1.5 per nm² at 3.70–3.85 Å", "structure": {"cell_A": [[-2.098, 7.733, 0.0], [-14.685, -7.733, 0.0], [0.0, 0.0, 60.48]], "symbols": "Rb S S Nd Nd S S Rb Rb S S Nd Nd S S Rb Rb S S Nd Nd S S Rb Rb S S Nd Nd S S Rb Rb S S Nd Nd S S Rb Rb S S Nd Nd S S Rb Rb S S Nd Nd S S Rb Rb S S Nd Nd S S Rb Rb S S Nd Nd S S Rb Rb S S Nd Nd S S Rb Rb S S Nd Nd S S Rb Rb S S Nd Nd S S Rb Ga As Ga P Ga As Ga P Ga As Ga P Ga As Ga P Ga As Ga P Ga As Ga P Ga As Ga P Ga As Ga P Ga As Ga P Ga As Ga P Ga As Ga P Ga As Ga P Ga As Ga P Ga As Ga P Ga As Ga P Ga As Ga P Ga As Ga P Ga As Ga P Ga As Ga P Ga As Ga P Ga As Ga P Ga As Ga P Ga As Ga P Ga As Ga P Ga As Ga P Ga As Ga P Ga As Ga P Ga As Ga P Ga As Ga P Ga As Ga P Ga As Ga P Ga As Ga P Ga As Ga P Ga As Ga P Ga As Ga P Ga As Ga P", "substrate_atoms": 96, "positions_from_the_learned_potential_A": [[-6.33, 4.46, 7.59], [-2.15, -1.04, 8.53], [-6.25, -0.97, 8.48], [-8.41, 0.41, 9.52], [-4.18, 0.51, 9.58], [-6.32, 2.35, 10.34], [-2.07, 2.29, 10.41], [-4.15, 4.76, 11.2], [-6.33, -2.96, 11.18], [-2.08, 7.23, 12.18], [-4.21, -0.5, 12.18], [-6.3, 1.31, 13.09], [-2.09, 1.29, 13.1], [-4.2, 3.0, 14.11], [-8.39, 3.0, 14.11], [-2.1, 5.46, 14.95], [-6.29, 5.46, 14.95], [-6.29, 0.18, 15.78], [-2.1, 0.18, 15.78], [-4.2, 1.87, 16.74], [-8.39, 1.87, 16.74], [-2.1, 3.57, 17.7], [-6.29, 3.57, 17.7], [-6.29, -1.71, 18.54], [-4.2, 6.03, 18.54], [-4.2, 0.75, 19.37], [-8.39, 0.75, 19.37], [-2.1, 2.44, 20.33], [-6.29, 2.44, 20.33], [-8.39, 4.14, 21.29], [-4.2, 4.14, 21.29], [-4.2, -1.14, 22.12], [-2.1, 6.59, 22.12], [-2.1, 1.32, 22.96], [-6.29, 1.32, 22.96], [-8.39, 3.03, 24.05], [-4.2, 3.04, 24.04], [-6.33, 4.81, 25.03], [-2.16, 4.79, 24.95], [-2.23, -0.4, 25.84], [-6.31, -0.52, 25.81], [-8.33, 1.92, 26.78], [-4.25, 2.1, 26.82], [-6.17, 3.9, 27.76], [-1.88, 3.94, 27.74], [-3.98, 5.7, 28.53], [-6.47, -2.68, 28.85], [-6.54, 0.49, 29.19], [-12.63, -3.27, 7.59], [-10.54, -1.04, 8.53], [-14.64, -0.97, 8.48], [-14.7, -7.32, 9.52], [-12.57, 0.51, 9.58], [-12.62, -5.38, 10.34], [-10.46, 2.29, 10.41], [-10.45, -2.98, 11.2], [-14.72, -2.96, 11.18], [-8.38, -0.5, 12.18], [-12.6, -0.5, 12.18], [-12.59, -6.42, 13.09], [-10.48, 1.29, 13.1], [-10.49, -4.73, 14.11], [-14.69, -4.73, 14.11], [-8.39, -2.28, 14.95], [-12.59, -2.28, 14.95], [-14.69, 0.18, 15.78], [-10.49, 0.18, 15.78], [-12.59, 1.87, 16.74], [-14.69, -5.86, 16.74], [-8.39, -4.16, 17.7], [-12.59, -4.16, 17.7], [-14.69, -1.71, 18.54], [-10.49, -1.71, 18.54], [-12.59, 0.75, 19.37], [-14.69, -6.99, 19.37], [-10.49, 2.44, 20.33], [-12.59, -5.29, 20.33], [-14.69, -3.59, 21.29], [-10.49, -3.59, 21.29], [-12.59, -1.14, 22.12], [-8.39, -1.14, 22.12], [-10.49, 1.32, 22.96], [-12.59, -6.42, 22.96], [-14.72, -4.67, 23.94], [-10.46, -4.74, 23.94], [-12.5, -3.04, 24.84], [-8.4, -3.06, 25.18], [-10.43, -0.59, 25.65], [-14.83, -0.48, 25.55], [-14.92, -5.86, 26.56], [-12.51, 1.67, 26.49], [-12.69, -4.47, 27.38], [-8.52, -4.41, 27.83], [-10.98, -3.83, 29.4], [-14.3, -2.32, 27.85], [-11.9, -0.51, 29.12], [-1.41, 4.47, 52.17], [-11.44, -4.2, 52.89], [-12.63, -4.48, 50.75], [-14.41, -2.87, 50.6], [-15.71, -3.17, 48.64], [-11.3, -4.16, 48.7], [-12.63, -4.48, 46.7], [-14.41, -2.87, 46.7], [-15.7, -3.15, 44.73], [-11.26, -4.14, 44.73], [-12.63, -4.48, 42.76], [-14.41, -2.87, 42.75], [-15.7, -3.15, 40.78], [-11.26, -4.14, 40.78], [-12.63, -4.48, 38.81], [-14.41, -2.87, 38.81], [-15.7, -3.15, 36.84], [-11.26, -4.14, 36.84], [-12.65, -4.48, 34.89], [-14.41, -2.85, 34.91], [-15.66, -3.17, 32.93], [-11.28, -4.11, 32.94], [-12.67, -4.44, 31.01], [-14.63, -3.0, 30.84], [-6.66, 3.18, 52.17], [-2.0, 2.24, 52.89], [-3.19, 1.97, 50.75], [-4.97, 3.58, 50.6], [-6.27, 3.27, 48.64], [-1.85, 2.28, 48.7], [-3.19, 1.96, 46.7], [-4.97, 3.58, 46.7], [-6.25, 3.3, 44.73], [-1.82, 2.3, 44.73], [-3.19, 1.96, 42.76], [-4.97, 3.58, 42.75], [-6.25, 3.3, 40.78], [-1.82, 2.3, 40.78], [-3.19, 1.96, 38.81], [-4.97, 3.58, 38.81], [-6.25, 3.3, 36.84], [-1.82, 2.3, 36.84], [-3.2, 1.97, 34.9], [-4.94, 3.61, 34.89], [-6.23, 3.3, 32.94], [-1.8, 2.29, 32.92], [-3.52, 1.8, 31.35], [-5.15, 3.4, 30.84], [-11.9, 1.89, 52.17], [-7.25, 0.95, 52.89], [-8.43, 0.68, 50.75], [-10.22, 2.29, 50.6], [-11.52, 1.98, 48.64], [-7.1, 0.99, 48.7], [-8.43, 0.67, 46.7], [-10.21, 2.29, 46.7], [-11.5, 2.01, 44.73], [-7.07, 1.01, 44.73], [-8.43, 0.67, 42.76], [-10.21, 2.29, 42.75], [-11.5, 2.01, 40.78], [-7.07, 1.01, 40.78], [-8.43, 0.67, 38.81], [-10.21, 2.29, 38.81], [-11.5, 2.01, 36.84], [-7.07, 1.01, 36.84], [-8.47, 0.68, 34.93], [-10.25, 2.29, 34.84], [-11.55, 2.03, 32.83], [-6.98, 1.01, 33.04], [-8.77, 0.69, 31.54], [-10.26, 2.32, 30.82], [-0.36, 0.6, 52.17], [-12.49, -0.34, 52.89], [-13.68, -0.61, 50.75], [-13.36, -6.73, 50.6], [-14.67, -7.04, 48.64], [-12.34, -0.3, 48.7], [-13.68, -0.61, 46.7], [-13.36, -6.73, 46.7], [-14.65, -7.02, 44.73], [-12.31, -0.28, 44.73], [-13.68, -0.61, 42.76], [-13.36, -6.73, 42.75], [-14.65, -7.02, 40.78], [-12.31, -0.28, 40.78], [-13.68, -0.61, 38.81], [-13.36, -6.73, 38.81], [-14.65, -7.02, 36.84], [-12.31, -0.28, 36.84], [-13.69, -0.58, 34.87], [-13.4, -6.74, 34.83], [-14.63, -7.04, 32.77], [-12.38, -0.28, 32.83], [-14.26, -0.74, 31.3], [-13.52, -6.68, 30.68], [-5.61, -0.69, 52.17], [-3.05, 6.11, 52.89], [-4.24, 5.83, 50.75], [-3.92, -0.29, 50.6], [-5.23, -0.59, 48.64], [-2.9, 6.15, 48.7], [-4.24, 5.83, 46.7], [-3.92, -0.29, 46.7], [-5.21, -0.57, 44.73], [-2.87, 6.17, 44.73], [-4.24, 5.83, 42.76], [-3.92, -0.29, 42.75], [-5.21, -0.57, 40.78], [-2.87, 6.17, 40.78], [-4.24, 5.83, 38.81], [-3.92, -0.29, 38.81], [-5.21, -0.57, 36.84], [-2.87, 6.17, 36.84], [-4.19, 5.87, 34.81], [-3.9, -0.29, 34.91], [-5.12, -0.63, 32.93], [-2.87, 6.12, 32.76], [-4.4, 5.69, 30.83], [-4.01, -0.38, 30.89], [-10.85, -1.98, 52.17], [-6.2, -2.92, 52.89], [-7.39, -3.19, 50.75], [-9.17, -1.58, 50.6], [-10.47, -1.88, 48.64], [-6.05, -2.88, 48.7], [-7.39, -3.19, 46.7], [-9.16, -1.58, 46.7], [-10.45, -1.86, 44.73], [-6.02, -2.85, 44.73], [-7.39, -3.19, 42.76], [-9.16, -1.58, 42.75], [-10.45, -1.86, 40.78], [-6.02, -2.85, 40.78], [-7.39, -3.19, 38.81], [-9.16, -1.58, 38.81], [-10.45, -1.86, 36.84], [-6.02, -2.85, 36.84], [-7.4, -3.18, 34.87], [-9.19, -1.57, 34.87], [-10.45, -1.84, 32.87], [-6.0, -2.87, 32.9], [-7.45, -3.08, 30.97], [-9.22, -1.46, 30.88]], "relaxed_positions_A": [[-6.33, 4.46, 7.59], [-2.15, -1.04, 8.53], [-6.25, -0.97, 8.48], [-8.41, 0.41, 9.52], [-4.18, 0.51, 9.58], [-6.32, 2.35, 10.34], [-2.07, 2.29, 10.41], [-4.15, 4.76, 11.2], [-6.33, -2.96, 11.18], [-2.08, 7.23, 12.18], [-4.21, -0.5, 12.18], [-6.3, 1.31, 13.09], [-2.09, 1.29, 13.1], [-4.2, 3.0, 14.11], [-8.39, 3.0, 14.11], [-2.1, 5.46, 14.95], [-6.29, 5.46, 14.95], [-6.29, 0.18, 15.78], [-2.1, 0.18, 15.78], [-4.2, 1.87, 16.74], [-8.39, 1.87, 16.74], [-2.1, 3.57, 17.7], [-6.29, 3.57, 17.7], [-6.29, -1.71, 18.54], [-4.2, 6.03, 18.54], [-4.2, 0.75, 19.37], [-8.39, 0.75, 19.37], [-2.1, 2.44, 20.33], [-6.29, 2.44, 20.33], [-8.39, 4.14, 21.29], [-4.2, 4.14, 21.29], [-4.2, -1.14, 22.12], [-2.1, 6.59, 22.12], [-2.1, 1.32, 22.96], [-6.29, 1.32, 22.96], [-8.4, 3.0, 24.02], [-4.21, 3.02, 23.99], [-6.32, 4.76, 24.98], [-2.15, 4.75, 24.85], [-2.21, -0.41, 25.85], [-6.3, -0.55, 25.79], [-8.34, 1.91, 26.71], [-4.25, 2.08, 26.72], [-6.16, 3.88, 27.66], [-1.9, 3.89, 27.5], [-3.96, 5.57, 28.45], [-6.48, -2.72, 28.73], [-6.56, 0.46, 29.16], [-12.63, -3.27, 7.59], [-10.54, -1.04, 8.53], [-14.64, -0.97, 8.48], [-14.7, -7.32, 9.52], [-12.57, 0.51, 9.58], [-12.62, -5.38, 10.34], [-10.46, 2.29, 10.41], [-10.45, -2.98, 11.2], [-14.72, -2.96, 11.18], [-8.38, -0.5, 12.18], [-12.6, -0.5, 12.18], [-12.59, -6.42, 13.09], [-10.48, 1.29, 13.1], [-10.49, -4.73, 14.11], [-14.69, -4.73, 14.11], [-8.39, -2.28, 14.95], [-12.59, -2.28, 14.95], [-14.69, 0.18, 15.78], [-10.49, 0.18, 15.78], [-12.59, 1.87, 16.74], [-14.69, -5.86, 16.74], [-8.39, -4.16, 17.7], [-12.59, -4.16, 17.7], [-14.69, -1.71, 18.54], [-10.49, -1.71, 18.54], [-12.59, 0.75, 19.37], [-14.69, -6.99, 19.37], [-10.49, 2.44, 20.33], [-12.59, -5.29, 20.33], [-14.69, -3.59, 21.29], [-10.49, -3.59, 21.29], [-12.59, -1.14, 22.12], [-8.39, -1.14, 22.12], [-10.49, 1.32, 22.96], [-12.59, -6.42, 22.96], [-14.72, -4.71, 23.88], [-10.46, -4.76, 23.91], [-12.51, -3.05, 24.75], [-8.4, -3.11, 25.12], [-10.41, -0.61, 25.67], [-14.82, -0.49, 25.55], [-14.86, -5.85, 26.48], [-12.52, 1.68, 26.41], [-12.69, -4.39, 27.2], [-8.51, -4.43, 27.73], [-11.0, -3.86, 29.25], [-14.35, -2.38, 27.81], [-11.95, -0.51, 29.09], [-1.41, 4.44, 52.11], [-11.44, -4.23, 52.83], [-12.63, -4.5, 50.69], [-14.41, -2.89, 50.54], [-15.71, -3.19, 48.58], [-11.29, -4.19, 48.64], [-12.63, -4.5, 46.64], [-14.41, -2.89, 46.64], [-15.69, -3.17, 44.67], [-11.26, -4.17, 44.67], [-12.63, -4.5, 42.7], [-14.41, -2.89, 42.7], [-15.69, -3.17, 40.73], [-11.26, -4.17, 40.73], [-12.63, -4.5, 38.76], [-14.41, -2.89, 38.75], [-15.69, -3.17, 36.78], [-11.26, -4.17, 36.78], [-12.65, -4.5, 34.82], [-14.4, -2.87, 34.85], [-15.65, -3.19, 32.89], [-11.28, -4.13, 32.86], [-12.65, -4.47, 30.91], [-14.63, -3.05, 30.79], [-6.65, 3.15, 52.11], [-2.0, 2.22, 52.83], [-3.19, 1.94, 50.69], [-4.97, 3.55, 50.54], [-6.27, 3.25, 48.58], [-1.85, 2.26, 48.64], [-3.19, 1.94, 46.64], [-4.97, 3.55, 46.64], [-6.25, 3.27, 44.67], [-1.82, 2.28, 44.67], [-3.19, 1.94, 42.7], [-4.97, 3.55, 42.7], [-6.25, 3.27, 40.73], [-1.82, 2.28, 40.73], [-3.19, 1.94, 38.76], [-4.97, 3.55, 38.75], [-6.25, 3.27, 36.78], [-1.82, 2.28, 36.78], [-3.21, 1.95, 34.83], [-4.95, 3.59, 34.82], [-6.23, 3.28, 32.86], [-1.81, 2.27, 32.87], [-3.5, 1.8, 31.25], [-5.16, 3.39, 30.76], [-11.9, 1.87, 52.11], [-7.24, 0.93, 52.83], [-8.43, 0.66, 50.69], [-10.21, 2.27, 50.54], [-11.52, 1.96, 48.58], [-7.1, 0.97, 48.64], [-8.43, 0.65, 46.64], [-10.21, 2.27, 46.64], [-11.5, 1.98, 44.67], [-7.07, 0.99, 44.67], [-8.43, 0.65, 42.7], [-10.21, 2.27, 42.7], [-11.5, 1.98, 40.73], [-7.07, 0.99, 40.73], [-8.43, 0.65, 38.76], [-10.21, 2.27, 38.75], [-11.5, 1.98, 36.78], [-7.07, 0.99, 36.78], [-8.47, 0.66, 34.86], [-10.24, 2.27, 34.77], [-11.55, 2.01, 32.76], [-6.98, 0.99, 32.95], [-8.79, 0.67, 31.47], [-10.27, 2.31, 30.73], [-0.36, 0.58, 52.11], [-12.49, -0.36, 52.83], [-13.68, -0.63, 50.69], [-13.36, -6.76, 50.54], [-14.66, -7.06, 48.58], [-12.34, -0.32, 48.64], [-13.68, -0.64, 46.64], [-13.36, -6.76, 46.64], [-14.64, -7.04, 44.67], [-12.31, -0.3, 44.67], [-13.68, -0.64, 42.7], [-13.36, -6.76, 42.7], [-14.64, -7.04, 40.73], [-12.31, -0.3, 40.73], [-13.68, -0.64, 38.76], [-13.36, -6.76, 38.75], [-14.64, -7.04, 36.78], [-12.31, -0.3, 36.78], [-13.69, -0.6, 34.81], [-13.4, -6.75, 34.78], [-14.63, -7.05, 32.72], [-12.37, -0.31, 32.76], [-14.28, -0.79, 31.27], [-13.53, -6.72, 30.64], [-5.61, -0.71, 52.11], [-3.05, 6.08, 52.83], [-4.24, 5.81, 50.69], [-3.92, -0.31, 50.54], [-5.22, -0.62, 48.58], [-2.9, 6.12, 48.64], [-4.24, 5.81, 46.64], [-3.92, -0.31, 46.64], [-5.2, -0.59, 44.67], [-2.87, 6.14, 44.67], [-4.24, 5.81, 42.7], [-3.92, -0.31, 42.7], [-5.2, -0.59, 40.73], [-2.87, 6.14, 40.73], [-4.24, 5.81, 38.76], [-3.92, -0.31, 38.75], [-5.2, -0.59, 36.78], [-2.87, 6.14, 36.78], [-4.19, 5.84, 34.76], [-3.9, -0.31, 34.84], [-5.11, -0.63, 32.84], [-2.87, 6.1, 32.7], [-4.38, 5.66, 30.77], [-3.98, -0.4, 30.78], [-10.85, -2.0, 52.11], [-6.19, -2.94, 52.83], [-7.38, -3.21, 50.69], [-9.17, -1.6, 50.54], [-10.47, -1.9, 48.58], [-6.05, -2.9, 48.64], [-7.38, -3.22, 46.64], [-9.16, -1.6, 46.64], [-10.45, -1.88, 44.67], [-6.02, -2.88, 44.67], [-7.38, -3.22, 42.7], [-9.16, -1.6, 42.7], [-10.45, -1.88, 40.73], [-6.02, -2.88, 40.73], [-7.38, -3.22, 38.76], [-9.16, -1.6, 38.75], [-10.45, -1.88, 36.78], [-6.02, -2.88, 36.78], [-7.4, -3.2, 34.8], [-9.19, -1.59, 34.81], [-10.44, -1.86, 32.8], [-6.0, -2.88, 32.82], [-7.44, -3.1, 30.88], [-9.23, -1.49, 30.79]], "largest_force_eV_per_A": 0.066}, "notes_on_the_results": {"warnings": ["RbNdS₂'s bare levels, and so the dipole, are those of its partly filled plane, and may be far from a real surface's. So may the line-up, where the crystals hardly bond.", "The joined cell has rearranged, moving an atom of Rb in RbNdS₂ by 2.4 Å, and another search could end elsewhere."]}, "run_times": ["structure search with the learned potential PET-MAD and D3 (240 atoms): 615 s on 16 vCPUs (AMD EPYC).", "r²SCAN+rVV10 potentials and edges of a bulk crystal in our DFT code, 2 runs (4 atoms): 6 to 7 s each on 16 vCPUs (AMD EPYC, Intel Xeon).", "HSE06 band edges of a bulk crystal in our DFT code (4 atoms): 14 s on 16 vCPUs (AMD EPYC).", "HSE06 band edges of a bulk crystal in our DFT code (4 atoms): 6 s on 16 vCPUs (AMD EPYC).", "r²SCAN+rVV10 relaxation of a slab in our DFT code, 5 runs (96 to 240 atoms): 150 to 1,358 s each on 16 vCPUs (Intel Xeon).", "r²SCAN+rVV10 single point of a slab in our DFT code, 2 runs (240 atoms): 533 to 678 s each on 60 vCPUs (Intel Xeon).", "r²SCAN+rVV10 single point of a slab in our DFT code, 3 runs (96 to 144 atoms): 161 to 339 s each on 16 vCPUs (Intel Xeon)."]}